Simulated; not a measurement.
{"property": "the binding of an adsorbed atom to a step, and its effect on the step's energy", "crystal": "fcc Cu", "terrace": "(100)", "step": "the step along [011]", "guest": "B", "series": ["Adsorbed atoms at the step along [011] on Cu(100), by the guest", "B adsorbed at steps, by the surface and its step"], "method": "Plane-wave PAW DFT in VASP 6.6.1, in r²SCAN+rVV10, PBEsol and RPBE, with the datasets B and Cu (made for PBE), a cutoff of 400 eV and 0.3 eV of first-order Methfessel–Paxton smearing, from which the energies are extrapolated to none. In rVV10, b is 11.95. PBEsol relaxed the atoms, keeping their symmetry, until no force passed 0.018 eV/Å, with rough real-space projectors and 12 k-points in the whole zone. Each method's energy is a single point on that structure, stretched to the method's own bulk lattice, on 39 k-points in PBEsol and as dense a mesh in the others. The runs have no spin. There is no spin–orbit, zero-point or thermal term. No reconstruction was tried, though some real faces and edges have one. The slab is a (9 -1 1) vicinal face of 81 atoms, about 6 layers thick with its lowest 39 atoms held, whose terraces are 11.4 Å wide. It has one guest in each 7.6 Å along the steps. The k-mesh is about 1.4 times as dense each way as our usual one. All sites share that cell and k-mesh, and the single points have a dipole correction.", "definitions": "The guest was relaxed from 3 hollow, bridge and top sites in the terrace's middle, and from 6 at the step: the hollows beside its edge or its foot, which is the lower terrace's first bare row, and the edge's bridges and tops. Of those starts, 5 were stopped after at most 15 steps, while still moving and over 0.5 eV above the lowest at the same place. Starts that ended alike are listed once, and one that slid to a repeat of a terrace's site nearer to a step is left out, though it can lie lower. Up to three sites at each place, within 0.15 eV of its lowest, then had each method's single point. No vibrations were calculated, so some sites may be saddles. Sites under the surface, at kinks or in place of a host's atom weren't tried, and may lie lower. The binding is the lowest energy in the terrace's middle less the lowest at the step, so a positive one means that the guest gathers at steps. The ratio of occupancies is the Boltzmann factor of that alone, for dilute guests in equilibrium. The change in the step's energy is for moving one guest from the terraces to each 7.6 Å of step. Distances are PBEsol's, with the edge and the terrace's plane taken at the unrelaxed sites, and neighbours' coordinates are along the step, across it towards the lower terrace, and up from the terrace. A change in the work function is from the clean slab's, is converged only to about 0.04 eV, and is left out where a run's density hadn't settled enough for that.", "known_errors": "This method missed our check against 30 observations of whether a guest gathers at steps, which asked it to beat always guessing steps. The sign of r²SCAN+rVV10's binding was right in 27 of the 29 that it was run on, and PBEsol's and RPBE's in 28 of 30, exactly as many as by that guess. Every wrong sign was that of a binding within about 0.06 eV of zero, and r²SCAN+rVV10's for Fe in Pt compared unlike magnetic states. The test is weak: only two of the observed guests stay on terraces, several were seen as rows and not as single atoms, and it doesn't test the binding's size. Those counts are for our usual k-mesh. On a denser one, r²SCAN+rVV10's binding of S on Cu(100) goes from just under zero to 0.02 eV, which makes that sign wrong too. The cell's size is the largest numerical error that we found. In PBEsol tests of guests on Cu, Mo and Ru, terraces about 1.5 times as wide moved the binding by 0.01 to 0.12 eV, which is 5 to 40% of those over 0.1 eV. From five to seven layers, that of Cu in Mo ranged from 0.30 to 0.35 eV. From five to eight, that of In in Cu fell from 0.13 to 0.09 eV, though on a denser k-mesh only from 0.11 to 0.10. Denser meshes moved four guests' bindings by at most 0.02 eV (17%), but that of S on a thinner slab of Cu(100) from 0.03 to 0.06 eV. For 40 guests on Cu and Ag that we chose for their sensitivity to the mesh, one 1.4 times as dense each way as our usual one moved the bindings by a median of 0.03 eV and by at most 0.05 eV, and those over 0.1 eV by 4 to 30%. On Al, a mesh 1.7 times as dense each way as our usual one moved them by up to 0.05 eV, which took that of Ag from 0.25 to 0.20 eV (20%). Relaxing in each method moved those of In and O on Cu, which have no spin, by under 0.01 eV (5%). In r²SCAN+rVV10 it lowered that of Mo in Cu, whose moment differs between methods, by 0.03 eV (19%). Randomly moved starts found no lower site in four cases.", "binding_to_the_step_eV": {"r²SCAN+rVV10": 0.06, "PBEsol": 0.06, "RPBE": 0.0}, "check_of_the_k_mesh": "On the relaxations' mesh, which is about 2.1 times as coarse each way, PBEsol's binding changes by +6 meV (10%), and its energies relative to the terrace by up to 7 meV.", "log10_of_the_ratio_of_the_best_step_site's_occupancy_to_the_best_terrace_site's": {"25 °C": {"r²SCAN+rVV10": 1.1, "PBEsol": 1.1, "RPBE": 0.0}, "200 °C": {"r²SCAN+rVV10": 0.7, "PBEsol": 0.7, "RPBE": 0.0}, "400 °C": {"r²SCAN+rVV10": 0.5, "PBEsol": 0.5, "RPBE": 0.0}}, "change_in_the_step's_energy_at_this_coverage_meV_per_ang": {"r²SCAN+rVV10": -9, "PBEsol": -8, "RPBE": 0}, "clean_step_energy_from_thicker_slabs_meV_per_ang": {"r²SCAN+rVV10": 71, "PBEsol": 65, "RPBE": 46}, "sites": [{"site": 1, "place": "on the terrace", "nearest_atoms": "4 Cu of the terrace at 1.94 Å and 1 Cu beneath the surface at 2.23 Å", "above_the_terrace's_plane_ang": 0.49, "energy_relative_to_the_lowest_on_the_terrace_eV": {"r²SCAN+rVV10": 0.0, "PBEsol": 0.0, "RPBE": 0.0}, "change_in_the_work_function_eV": {"PBEsol": 0.12}, "neighbours_from_the_guest_ang": ["Cu 1.34 -1.34 -0.43", "Cu -1.34 -1.34 -0.43", "Cu 1.34 1.34 -0.44", "Cu -1.34 1.34 -0.44", "Cu 0.00 -0.02 -2.23"]}, {"site": 2, "place": "at the step", "nearest_atoms": "2 Cu of the foot at 1.96 Å, 2 Cu of the terrace at 2.02 Å and 1 Cu of the edge at 2.35 Å", "beyond_the_edge_ang": 2.39, "above_the_edge_ang": -1.01, "energy_relative_to_the_lowest_on_the_terrace_eV": {"r²SCAN+rVV10": -0.06, "PBEsol": -0.06, "RPBE": 0.0}, "change_in_the_work_function_eV": {"PBEsol": 0.04}, "neighbours_from_the_guest_ang": ["Cu -1.41 -1.13 -0.77", "Cu 1.41 -1.13 -0.77", "Cu -1.28 1.41 -0.68", "Cu 1.28 1.41 -0.68", "Cu 0.00 -2.19 0.84", "Cu 0.00 0.11 -2.51"]}, {"site": 3, "place": "at the step", "beyond_the_edge_ang": 2.41, "above_the_edge_ang": -1.02, "energy_relative_to_the_lowest_on_the_terrace_eV": {"r²SCAN+rVV10": -0.06, "PBEsol": -0.06, "RPBE": 0.0}}, {"site": 4, "place": "at the step", "beyond_the_edge_ang": -1.28, "above_the_edge_ang": 0.48, "energy_relative_to_the_lowest_on_the_terrace_eV": {"r²SCAN+rVV10": 0.04, "PBEsol": 0.03, "RPBE": 0.03}}], "clean_slab_in_PBEsol": {"work_function_eV": 4.59, "atom_of_the_terrace": {"neighbours_within_3.0_ang": 8, "filled_d_states'_centre_relative_to_the_Fermi_level_eV": -2.44}, "atom_of_the_foot": {"neighbours_within_3.0_ang": 10, "filled_d_states'_centre_relative_to_the_Fermi_level_eV": -2.66}, "atom_of_the_edge": {"neighbours_within_3.0_ang": 7, "filled_d_states'_centre_relative_to_the_Fermi_level_eV": -2.41}}, "bulk_lattices_ang": {"r²SCAN+rVV10": {"a": 3.571}, "PBEsol": {"a": 3.57}, "RPBE": {"a": 3.677}}, "run_times": ["r²SCAN+rVV10 fit of a bulk lattice, in VASP (1 atoms): 269 s on 16 vCPUs (AMD EPYC).", "PBEsol fit of a bulk lattice, in VASP (1 atoms): 50 s on 16 vCPUs (AMD EPYC).", "RPBE fit of a bulk lattice, in VASP (1 atoms): 55 s on 16 vCPUs (AMD EPYC).", "PBEsol relaxation of a slab, in VASP (27 atoms): 529 s on 16 vCPUs (AMD EPYC).", "PBEsol relaxation of a slab, in VASP, 4 runs (82 atoms): 920 to 3,713 s each on 32 vCPUs (AMD EPYC).", "PBEsol relaxation of a slab, in VASP, which ended unfinished, 7 runs (82 atoms): 1,649 to 3,006 s each on 32 vCPUs (AMD EPYC, Intel Xeon).", "PBEsol single point of a slab, in VASP, 6 runs (81 to 82 atoms): 939 to 1,278 s each on 32 vCPUs (Intel Xeon).", "r²SCAN+rVV10 single point of a slab, in VASP, 4 runs (82 atoms): 1,561 to 4,781 s each on 32 vCPUs (AMD EPYC, Intel Xeon).", "RPBE single point of a slab, in VASP, 4 runs (82 atoms): 1,392 to 2,443 s each on 32 vCPUs (AMD EPYC, Intel Xeon)."]}